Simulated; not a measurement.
{"material": "I4/mmm Pt₂Si(112) on F-43m CdTe(110)", "family": "metals on semiconductors and insulators", "design": {"substrate": "CdTe", "film": "Pt2Si", "fit": 1}, "method": "One abrupt interface between two stoichiometric slabs in vacuum, at 0 K, with the film strained to the substrate. Indices are on the axes of each space group's standard setting. Each crystal was relaxed beforehand in r²SCAN+rVV10 in VASP. The learned potential PET-MAD ranked its faces and endings, and with D3 chose the arrangement, and but for magnetic metals and some other magnets set the film's thinning and inner displacements and each slab's far face, which DFT holds as they are. r²SCAN+rVV10 in our DFT code (PAW, 480 eV, dipole correction) relaxed up to 6 Å on each side of the interface, and the same atoms of each slab alone, for up to three pairs of endings. The values are those of the pair with the highest work of separation less the cost of its two cuts, which is the potential's less what the bare slabs gain in DFT. Band edges are those of the unstrained bulk crystals in HSE06, plus any spin–orbit shift from r²SCAN in VASP, lined up by the atoms' potentials in each slab's middle, and followed to the interface along any field there.", "check_against_measurements": {"summary": "The barriers were compared with published measurements on 249 pairs, whatever face was measured and with a pair's two barriers related by its measured gap, and were 0.45 eV off for electrons and 0.53 for holes (root mean square), with the largest misses on wide gaps. Their differences between two substrates under one metal beat predicting none, though for electrons only narrowly without the gaps of over 5 eV, but those between two metals on one substrate didn't: they were 0.44 eV off against 0.38, though 70% of those measured at 0.2 eV or more had the right sign. The works were compared with those of 62 pairs, mostly from liquid drops on ceramics or glass and then raised by 28% (the median by which the solid metals' calculated surface energies exceed their liquids' measured surface tensions), and were 0.76 J/m² too high on average, most of all on nitrides, SiC and diamond, and their differences were worse than predicting none (1.04 against 0.54 J/m²). The dipole is unchecked. Where two metals' barriers were calculated to differ by 0.65 eV or more, the measured difference was typically a third of that, so a ranking of metals is the calculation's, and may not hold in real contacts. The 25 electron barriers that were calculated at 0.6 eV or less, with 1.5 eV or more for holes, were 0.5 eV too low on average. About a fifth of the library was added after this comparison: most of its magnets, ordered alloys and semimetals, every crystal of over 24 atoms, and those with Pr, Nd or a noble gas. Eleven electron barriers with those metals, seven of them Cr's, were then 0.77 eV off, or 0.43 without Cr on BN, which was 2.2 eV too low. Three more were stopped unfinished.", "properties": {"electron barrier": {"bar": "missed, with an error in a change of substrate of 0.63 eV, against a bar of 0.40 and 1.31 for predicting no change", "least_change_taken_as_resolved": "0.65 eV"}, "hole barrier": {"bar": "missed, with an error in a change of substrate of 0.80 eV, against a bar of 0.40 and 1.71 for predicting no change", "least_change_taken_as_resolved": "0.8 eV"}}, "failed": {"a barrier's change between two metals on one substrate": "an error of 0.44 eV, against a bar of 0.40 and 0.38 for predicting no change", "work of separation": "an error in a change of 1.04 J/m², against a bar of 0.45 and 0.54 for predicting no change"}}, "warnings": ["Nothing tests whether the two crystals would react, or whether this interface could be grown. Other faces, endings or oxygen contents can give very different values."], "caution": "Some of these results are doubtful; see the notes after them.", "substrate": {"formula": "CdTe", "space_group": "F-43m", "lattice_lengths_A": [6.527, 6.527, 6.527], "face": "(110)", "cells_in_the_ending": 1, "outer_planes_before_relaxing": "CdTe, CdTe at 2.3 Å", "hse06_gap_eV": 1.29, "r2scan_rvv10_gap_without_spin_orbit_coupling_eV": 1.17, "spin_orbit_coupling_included": true, "bare_ionisation_energy_eV": 5.45, "bare_electron_affinity_eV": 4.16}, "film": {"formula": "Pt2Si", "space_group": "I4/mmm", "lattice_lengths_A": [3.938, 3.938, 5.954], "face": "(112)", "cells_in_the_ending": 1, "outer_planes_before_relaxing": "Pt₂Si, Pt₂Si at 2.0 Å", "note": "The lattice lengths are the unstrained crystal's, and the bare levels the strained film's.", "bare_work_function_eV": 5.36}, "fit": "4 cells of Pt₂Si(112) on 3 of CdTe(110), with [11-1] along [1-1-2], in 90.4 Å² and 132 atoms; the film is strained by +1.5% and −1.9% in the plane and +0.5% along its normal", "values": {"electron_barrier_eV": 0.28, "hole_barrier_eV": 1.02, "work_of_separation_J_per_m2": 1.09, "shortest_distance_across_A": 2.69, "interface_dipole_eV": 0.93}, "standard_errors": {}, "definitions": {"electron_barrier_eV": "The substrate's conduction edge less the Fermi level.", "hole_barrier_eV": "The Fermi level less the substrate's valence edge.", "work_of_separation_J_per_m2": "The energy to part the interface into two relaxed slabs, with the film still strained.", "shortest_distance_across_A": "The shortest distance between an atom of the substrate and one of the film.", "interface_dipole_eV": "How far joining raises the film's levels against the substrate's, from where a common vacuum level puts them."}, "search": ["the learned potential PET-MAD, with D3's dispersion, relaxed 32 placings, and has a work of separation of 1.19 J/m² for this one", "CdTe ends, before relaxing and in one cell of its face, in CdTe, CdTe at 2.3 Å", "Pt₂Si ends, before relaxing and in one cell of its face, in Pt₂Si, Pt₂Si at 2.0 Å"], "other_endings": [], "bonding": "shortest distance across 2.69 Å (Pt–Cd, the film's atom first); contacts within 1.17 times their covalent radii and 0.7 Å of both atoms' shortest: Pt–Cd 6.6 per nm² at 2.69–2.85 Å, Pt–Te 5.5 per nm² at 2.70–2.85 Å, Si–Cd 1.1 per nm² at 2.85 Å, Si–Te 1.1 per nm² at 2.90 Å", "structure": {"cell_A": [[4.615, 6.527, 0.0], [-9.23, 6.527, 0.0], [0.0, 0.0, 48.0]], "symbols": "Cd Te Cd Te Cd Te Cd Te Cd Te Cd Te Cd Te Cd Te Cd Te Cd Te Cd Te Cd Te Cd Te Cd Te Cd Te Cd Te Cd Te Cd Te Cd Te Cd Te Cd Te Cd Te Cd Te Cd Te Cd Te Cd Te Cd Te Cd Te Cd Te Cd Te Pt Pt Si Pt Pt Si Pt Pt Si Pt Pt Si Pt Pt Si Pt Pt Si Pt Pt Si Pt Pt Si Pt Pt Si Pt Pt Si Pt Pt Si Pt Pt Si Pt Pt Si Pt Pt Si Pt Pt Si Pt Pt Si Pt Pt Si Pt Pt Si Pt Pt Si Pt Pt Si Pt Pt Si Pt Pt Si Pt Pt Si Pt Pt Si", "substrate_atoms": 60, "positions_from_the_learned_potential_A": [[-2.31, 10.26, 8.11], [-4.62, 11.57, 7.3], [-4.62, 6.46, 9.72], [-2.31, 8.11, 9.85], [-2.31, 9.79, 12.11], [-4.62, 11.42, 12.11], [-4.62, 13.05, 14.42], [-2.31, 8.16, 14.42], [-2.31, 9.79, 16.73], [-4.62, 11.42, 16.73], [-4.62, 6.53, 19.04], [-2.31, 8.16, 19.04], [-2.31, 9.79, 21.34], [-4.62, 11.42, 21.34], [-4.62, 6.53, 23.65], [-2.31, 8.16, 23.65], [-2.24, 9.99, 25.76], [-4.67, 11.33, 25.88], [-4.44, 6.63, 28.1], [-2.02, 8.22, 27.96], [2.3, 3.73, 8.11], [-0.0, 5.04, 7.3], [-4.62, 12.99, 9.72], [-6.93, 8.11, 9.85], [2.31, 3.26, 12.11], [0.0, 4.9, 12.11], [0.0, 6.53, 14.42], [-6.92, 8.16, 14.42], [2.31, 3.26, 16.73], [0.0, 4.9, 16.73], [0.0, 0.0, 19.04], [-6.92, 8.16, 19.04], [-6.92, 9.79, 21.34], [0.0, 4.9, 21.34], [0.0, 0.0, 23.65], [-6.92, 8.16, 23.65], [2.26, 3.2, 25.99], [0.05, 4.91, 26.03], [-4.19, 12.09, 28.52], [-7.15, 7.91, 28.16], [-2.31, 3.73, 8.11], [-4.62, 5.04, 7.3], [-0.0, 6.46, 9.72], [2.3, 8.11, 9.85], [-2.31, 3.26, 12.11], [-4.62, 4.9, 12.11], [-4.62, 6.53, 14.42], [2.31, 8.16, 14.42], [-2.31, 3.26, 16.73], [-4.62, 4.9, 16.73], [0.0, 6.53, 19.04], [2.31, 8.16, 19.04], [-2.31, 3.26, 21.34], [-4.62, 4.9, 21.34], [0.0, 6.53, 23.65], [2.31, 8.16, 23.65], [-2.17, 3.18, 25.99], [-4.49, 4.92, 25.92], [-0.51, 5.91, 28.64], [-2.85, 2.76, 28.81], [-4.56, 3.92, 40.59], [-2.31, 2.32, 40.59], [-2.28, 4.75, 40.7], [-1.13, 3.93, 38.61], [-3.44, 5.57, 38.61], [-5.75, 4.75, 38.7], [-4.61, 3.92, 36.62], [-2.3, 2.28, 36.62], [-2.3, 4.73, 36.63], [-1.15, 3.94, 34.59], [-3.46, 5.53, 34.59], [-5.76, 4.73, 34.61], [-4.64, 3.88, 32.59], [-2.29, 2.28, 32.61], [-2.31, 4.72, 32.5], [-1.12, 3.95, 30.5], [-3.52, 5.6, 30.58], [-5.81, 4.78, 30.63], [0.06, 0.65, 40.59], [-6.93, 5.59, 40.59], [-6.9, 8.02, 40.7], [-5.75, 7.19, 38.61], [1.17, 2.3, 38.61], [-1.14, 1.48, 38.7], [0.0, 0.66, 36.62], [-6.91, 5.55, 36.62], [-6.92, 7.99, 36.63], [-5.76, 7.19, 34.63], [1.17, 2.3, 34.64], [-1.16, 1.48, 34.62], [0.04, 0.67, 32.67], [-6.91, 5.59, 32.65], [-6.91, 8.02, 32.55], [-5.73, 7.21, 30.55], [1.21, 2.32, 30.52], [-1.05, 1.45, 30.64], [-2.25, 7.18, 40.59], [-0.0, 5.59, 40.59], [0.03, 8.02, 40.7], [1.18, 7.19, 38.61], [-1.14, 8.83, 38.61], [-3.44, 8.01, 38.7], [-2.3, 7.18, 36.62], [0.01, 5.55, 36.62], [0.01, 7.99, 36.63], [1.14, 7.18, 34.59], [-1.14, 8.8, 34.61], [-3.45, 7.99, 34.62], [-2.28, 7.17, 32.62], [0.01, 5.55, 32.54], [0.01, 8.0, 32.49], [1.16, 7.19, 30.5], [-1.18, 8.86, 30.49], [-3.46, 8.03, 30.66], [2.37, 3.92, 40.59], [-4.62, 8.85, 40.59], [-4.59, 11.28, 40.7], [-3.44, 10.46, 38.61], [3.48, 5.57, 38.61], [1.17, 4.75, 38.7], [2.31, 3.92, 36.62], [-4.6, 8.81, 36.62], [-4.61, 11.26, 36.63], [-3.46, 10.45, 34.61], [3.47, 5.54, 34.61], [1.15, 4.74, 34.6], [2.31, 3.91, 32.62], [-4.61, 8.82, 32.64], [-4.6, 11.27, 32.54], [-3.44, 10.46, 30.61], [3.42, 5.6, 30.64], [1.22, 4.71, 30.55]], "relaxed_positions_A": [[-2.31, 10.26, 8.11], [-4.62, 11.57, 7.3], [-4.62, 6.46, 9.72], [-2.31, 8.11, 9.85], [-2.31, 9.79, 12.11], [-4.62, 11.42, 12.11], [-4.62, 13.05, 14.42], [-2.31, 8.16, 14.42], [-2.31, 9.79, 16.73], [-4.62, 11.42, 16.73], [-4.62, 6.53, 19.04], [-2.31, 8.16, 19.04], [-2.31, 9.79, 21.34], [-4.62, 11.42, 21.34], [-4.62, 6.53, 23.65], [-2.31, 8.16, 23.65], [-2.22, 10.02, 25.76], [-4.67, 11.34, 25.86], [-4.42, 6.66, 28.12], [-1.97, 8.21, 27.94], [2.3, 3.73, 8.11], [-0.0, 5.04, 7.3], [-4.62, 12.99, 9.72], [-6.93, 8.11, 9.85], [2.31, 3.26, 12.11], [0.0, 4.9, 12.11], [0.0, 6.53, 14.42], [-6.92, 8.16, 14.42], [2.31, 3.26, 16.73], [0.0, 4.9, 16.73], [0.0, 0.0, 19.04], [-6.92, 8.16, 19.04], [-6.92, 9.79, 21.34], [0.0, 4.9, 21.34], [0.0, 0.0, 23.65], [-6.92, 8.16, 23.65], [2.27, 3.19, 26.01], [0.06, 4.92, 26.02], [-4.16, 12.04, 28.52], [-7.13, 7.9, 28.19], [-2.31, 3.73, 8.11], [-4.62, 5.04, 7.3], [-0.0, 6.46, 9.72], [2.3, 8.11, 9.85], [-2.31, 3.26, 12.11], [-4.62, 4.9, 12.11], [-4.62, 6.53, 14.42], [2.31, 8.16, 14.42], [-2.31, 3.26, 16.73], [-4.62, 4.9, 16.73], [0.0, 6.53, 19.04], [2.31, 8.16, 19.04], [-2.31, 3.26, 21.34], [-4.62, 4.9, 21.34], [0.0, 6.53, 23.65], [2.31, 8.16, 23.65], [-2.14, 3.17, 26.0], [-4.46, 4.94, 25.93], [-0.55, 5.89, 28.67], [-2.87, 2.76, 28.78], [-4.56, 3.92, 40.6], [-2.32, 2.32, 40.6], [-2.29, 4.75, 40.71], [-1.14, 3.93, 38.62], [-3.45, 5.57, 38.62], [-5.76, 4.75, 38.71], [-4.62, 3.92, 36.63], [-2.3, 2.28, 36.63], [-2.31, 4.73, 36.64], [-1.15, 3.93, 34.59], [-3.46, 5.53, 34.6], [-5.76, 4.72, 34.62], [-4.64, 3.88, 32.61], [-2.29, 2.27, 32.6], [-2.33, 4.72, 32.54], [-1.17, 3.94, 30.53], [-3.53, 5.59, 30.61], [-5.83, 4.76, 30.62], [0.05, 0.65, 40.6], [-6.93, 5.59, 40.6], [-6.9, 8.02, 40.71], [-5.75, 7.19, 38.62], [1.17, 2.3, 38.62], [-1.14, 1.48, 38.71], [-0.0, 0.66, 36.63], [-6.92, 5.55, 36.63], [-6.92, 7.99, 36.64], [-5.77, 7.19, 34.64], [1.17, 2.29, 34.64], [-1.15, 1.48, 34.63], [0.03, 0.67, 32.66], [-6.91, 5.58, 32.65], [-6.92, 8.01, 32.56], [-5.75, 7.18, 30.57], [1.17, 2.31, 30.54], [-1.07, 1.42, 30.62], [-2.25, 7.18, 40.6], [-0.01, 5.59, 40.6], [0.02, 8.02, 40.71], [1.17, 7.19, 38.62], [-1.14, 8.83, 38.62], [-3.45, 8.01, 38.71], [-2.31, 7.18, 36.63], [0.01, 5.55, 36.63], [0.0, 7.99, 36.64], [1.14, 7.18, 34.59], [-1.15, 8.8, 34.62], [-3.46, 7.99, 34.62], [-2.29, 7.17, 32.63], [0.0, 5.54, 32.55], [-0.0, 8.0, 32.51], [1.14, 7.2, 30.52], [-1.2, 8.85, 30.53], [-3.47, 8.02, 30.68], [2.36, 3.92, 40.6], [-4.62, 8.85, 40.6], [-4.59, 11.28, 40.71], [-3.45, 10.46, 38.62], [3.47, 5.57, 38.62], [1.17, 4.75, 38.71], [2.31, 3.92, 36.63], [-4.61, 8.81, 36.63], [-4.61, 11.26, 36.64], [-3.46, 10.45, 34.62], [3.47, 5.55, 34.61], [1.15, 4.74, 34.61], [2.3, 3.91, 32.63], [-4.63, 8.82, 32.65], [-4.61, 11.27, 32.54], [-3.46, 10.43, 30.61], [3.4, 5.59, 30.63], [1.21, 4.7, 30.56]], "largest_force_eV_per_A": 0.014}, "notes_on_the_results": {"known_limit": "The crystals have begun to react or mix, which the values include, where atoms have lost at least half of their shortest bonds to their own crystal and are bonded to the other: 1 Te of CdTe (from Cd to Pt). Against measurements of liquid metals on crystals with a gap, this method's works of separation did worse than predicting no change. They are those of ideal, clean faces, and can be many times the measured ones, above all on diamond, SiC and nitrides. Our DFT code often warns that a k-mesh, which is shifted off Γ, lacks the crystal's symmetry. For 107 bulk crystals with that warning, the HSE06 gaps were within 0.1 eV of VASP's. Its effect on the slabs is untested.", "warnings": ["The joined cell has rearranged, moving an atom of Te in CdTe by 1.4 Å, and another search could end elsewhere."]}, "run_times": ["structure search with the learned potential PET-MAD and D3 (132 atoms): 251 s on 16 vCPUs (AMD EPYC).", "r²SCAN+rVV10 potentials and edges of a bulk crystal in our DFT code (2 atoms): 4 s on 16 vCPUs (AMD EPYC).", "HSE06 band edges of a bulk crystal in our DFT code (2 atoms): 9 s on 16 vCPUs (AMD EPYC).", "r²SCAN+rVV10 relaxation of a slab in our DFT code, 3 runs (60 to 132 atoms): 24 to 370 s each on 16 vCPUs (AMD EPYC, Intel Xeon).", "r²SCAN+rVV10 single point of a slab in our DFT code, 3 runs (60 to 132 atoms): 126 to 486 s each on 16 vCPUs (AMD EPYC, Intel Xeon)."]}